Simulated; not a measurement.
{"property": "cleavage with guests", "host": "TaN", "host_structure": "WC-type", "plane": "(1 0 -1 0)", "guest": "Mo on Ta sites", "coverage": "2.95 per nm², which is 1 in 4 of the plane's own cells", "series": ["The cleavage of WC-type TaN on (1 0 -1 0), with guests on Ta sites, 1 in 4 cells", "The cleavage of WC-type TaN on (1 0 -1 0), with Mo on Ta sites"], "definition": "The guests lie in an ordered sheet at the cut. The work of separation is the energy to part the crystal at a cut, per unit area, and so is the sum of the two new faces' energies. The rigid one moves the two sides apart with no atom relaxed, and the traction is its slope with the opening. The relaxed work's change for each guest is the guest's energy on the new face less that in the crystal, which is the segregation energy in Rice and Wang's theory of embrittlement. A negative one weakens the crystal. The number of guests is fixed, as in a fast fracture, and every cell is neutral. The relaxed work takes them from their lowest form in the crystal to their lowest on a face, and the rigid one parts the crystal as it has relaxed around them. The rigid values are those of one cut. The cut one layer further along, or one that leaves the guests on the other half, can be weaker. Other defects of the same atoms in the crystal, such as an interstitial guest beside a vacancy, weren't searched, and may be lower. The z axis is the plane's normal, so a slab's upper face is (1 0 -1 0).", "method": "r²SCAN in VASP 6.6.1 (a patched build), on 40 sites that are 12.7 Å thick, in a cell of 5.87 × 6.47 Å at 63°, with about 12.5 Å of vacuum once they're apart. The learned potential PET-MAD ranked the plane's cuts, of which r²SCAN's lowest was taken, and searched the clean faces for a reconstruction in this cell. It then relaxed the guest from the faces' outermost Ta sites, and from each sort of Ta site in the crystal, in 34 relaxations. r²SCAN relaxed the lowest forms, and every value and structure here is DFT's. In the crystal the plane's lattice and the cell's lean were held, and its height relaxed on the coarser mesh, so the traction at no opening isn't quite zero. Moments were tried with the guest in the crystal and on a face. In the guest's relaxations, the host's own atoms were given moments only on a face whose clean form has some. Proposed forms in which a layer peels off were left out, since in a metastable crystal they begin another phase. So were clean faces on which the search's heat or hard shakes had put an atom on another element's site, or sunk one metal below another, which takes diffusion. The slab's middle, with 8 of its atoms, was held as in the crystal. The rest was relaxed on 16 k-points, and the energy is on 48 k-points, with Methfessel–Paxton smearing of 0.2 eV and, where its faces differ, a dipole correction. A relaxation had that only if the slab has a gap and its two vacuum levels differ by over 1 eV. The closed cell has the same points in the plane, and its cut was opened by lengthening its third vector, with fewer points along that as it opens, which can move the curve's tail by up to 3% of the work. All values are from plane waves to 600 eV and the PAW datasets Ta_sv_GW, N_GW_new and Mo_sv_GW. Stresses were corrected for the basis's Pulay stress. Moments, parallel on each face, were tried on any d elements among the atoms that lose bonds, and then also on any C or N that loses about three or more. A magnetic state is given if it's over 4 meV lower, so where moments are just setting in, a traction can be too high by a few per cent of the peak. PBEsol, RPBE and r²SCAN+rVV10 repeated the key energies, and the traction at r²SCAN's peak, as single points on its structures, strained to their own lattices, but for r²SCAN+rVV10, which is on r²SCAN's. The other functionals had the starting moments of r²SCAN's magnetic states, and tried no others. Bader's charges are from critic2. Neighbours are listed out to 2.72 Å, or to 1.22 times the nearest one's distance if that is more, and gaps are those on the k-mesh. There is no spin–orbit coupling, zero-point motion or temperature.", "known_errors": "Values of this sort haven't been checked against measurements. In a few tests, a finer k-mesh, a thicker slab or single points in a second code, our DFT code, moved a guest's change in the relaxed work by about 0.01 eV, or under 1% of its cell's work. A harder search of 9 random cases moved none by over 0.01 eV. Those forms are included, but a face, or a guest on a site, may have a lower one too. The changes in the rigid work and the traction depend far more on the guest's form, and on how it lies to the cut: with N in AlN, two equally low forms give the first as 0.0 and −1.0 eV. ", "doubts": ["Some of these results are doubtful; see the notes after them."], "change_in_the_relaxed_work_eV_per_guest": {"r2SCAN": -0.02, "PBEsol": 0.01, "RPBE": 0.0, "r2SCAN+rVV10": -0.02}, "agreement_on_that_change": "Every method is within 0.03 eV of zero.", "change_in_the_relaxed_work_percent": {"r2SCAN": -0.2, "PBEsol": 0.1, "RPBE": 0.0, "r2SCAN+rVV10": -0.2}, "change_in_the_rigid_work_eV_per_guest": {"r2SCAN": null, "PBEsol": -0.96, "RPBE": -1.07, "r2SCAN+rVV10": null}, "change_in_the_peak_traction_percent": {"r2SCAN": -7.5, "PBEsol": -6.1, "RPBE": -7.7, "r2SCAN+rVV10": -7.3}, "agreement_on_the_traction's_change": "The methods agree on the sign. They span 1.6 percentage points, or 22% of their mean size.", "relaxed_work_of_separation_J_per_m2": {"with_guests": {"r2SCAN": 4.16, "PBEsol": 4.2, "RPBE": 2.91, "r2SCAN+rVV10": 4.93}, "clean": {"r2SCAN": 4.17, "PBEsol": 4.2, "RPBE": 2.92, "r2SCAN+rVV10": 4.94}}, "peak_traction_GPa": {"with_guests": {"r2SCAN": 58.2, "PBEsol": 59.1, "RPBE": 51.1, "r2SCAN+rVV10": 60.2}, "clean": {"r2SCAN": 62.9, "PBEsol": 63.0, "RPBE": 55.3, "r2SCAN+rVV10": 65.0}}, "cut": {"bonds_broken_in_the_cell": "8 Ta–N of 2.23 Å", "outermost_atoms": "4 N on the upper face and 4 Ta on the lower", "gap_between_its_atomic_planes_ang": 1.7}, "perfect_crystal_r2SCAN": {"space_group": "P-6m2 (187)", "conventional_cell_to_which_the_indices_refer": {"a_ang": 2.936, "c_ang": 2.885, "gamma": 120.0}, "atoms": [{"element": "Ta", "neighbours_ang": "6 N at 2.226", "bader_charge_e": 1.64}, {"element": "N", "neighbours_ang": "6 Ta at 2.226", "bader_charge_e": -1.64}]}, "guest_in_the_crystal_r2SCAN": {"distance_from_the_cut's_middle_ang": 0.85, "neighbours_ang": "6 N at 2.225", "bader_charge_e": 1.12, "expansion_along_the_normal_ang": -0.02, "starts_on_the_coarser_mesh": [{"start": "one of the search's", "ended": "as the one given"}], "structure": {"cell_ang": [[0.0, -5.872, 0.0], [5.769, -2.936, 0.0], [0.0, -1.468, 12.694]], "atoms_ang": ["N -1.437 0.010 1.687", "Ta 0.000 -2.940 3.371", "N -1.439 -1.468 4.220", "Ta 0.000 -4.404 5.926", "N -1.441 -2.935 6.771", "Ta 0.000 -5.872 8.465", "N -1.439 -4.405 9.318", "Ta 0.000 -7.347 11.009", "N -1.440 -5.871 11.859", "Ta 2.875 -1.468 0.840", "N 1.437 0.010 1.687", "Ta 2.885 -2.936 3.385", "N 1.439 -1.468 4.220", "Ta 2.884 -4.404 5.925", "N 1.441 -2.935 6.771", "Ta 2.885 -5.872 8.466", "N 1.439 -4.405 9.318", "Ta 2.885 -7.340 11.005", "N 1.440 -5.871 11.859", "Ta 5.769 -1.468 0.859", "N 4.332 -0.010 1.687", "Ta 5.769 -2.932 3.370", "N 4.333 -1.468 4.226", "Ta 5.769 -4.404 5.920", "N 4.328 -2.936 6.771", "Ta 5.769 -5.872 8.467", "N 4.331 -4.402 9.318", "Ta 5.769 -7.332 11.009", "N 4.337 -5.871 11.842", "Ta 8.664 -1.468 0.840", "N 7.206 -0.010 1.687", "Ta 8.654 -2.936 3.385", "N 7.205 -1.468 4.226", "Ta 8.654 -4.404 5.925", "N 7.210 -2.936 6.771", "Ta 8.653 -5.872 8.466", "N 7.208 -4.402 9.318", "Ta 8.654 -7.340 11.005", "N 7.201 -5.871 11.842", "Mo 0.000 -1.468 0.844"]}}, "guest_on_a_face_r2SCAN": {"face": "lower", "height_over_the_host's_outermost_atom_ang": -0.51, "neighbours_ang": "4 N at 2.124", "bader_charge_e": 0.97, "work_function_eV": {"upper_face": 5.44, "lower_face": 3.98}, "starts_on_the_coarser_mesh": [{"start": "one of the search's", "ended": "as the one given"}], "structure": {"cell_ang": [[0.0, -5.872, 0.0], [5.769, -2.936, 0.0], [0.0, 0.0, 23.5]], "atoms_ang": ["N 0.004 0.010 5.961", "Ta 0.000 -2.935 8.767", "N -1.438 -1.468 9.648", "Ta 0.000 -4.404 11.335", "N -1.442 -2.936 12.183", "Ta 0.000 -5.871 13.892", "N -1.442 -4.404 14.727", "Ta -0.001 -7.339 16.487", "N -1.442 -5.871 17.086", "Ta 4.295 -1.468 6.416", "N 2.881 0.010 5.961", "Ta 2.885 -2.935 8.767", "N 1.442 -1.468 9.644", "Ta 2.885 -4.404 11.335", "N 1.442 -2.936 12.183", "Ta 2.885 -5.871 13.892", "N 1.442 -4.404 14.726", "Ta 2.885 -7.339 16.487", "N 1.442 -5.872 17.086", "Ta 7.211 -1.468 6.403", "N 5.773 -0.010 5.961", "Ta 5.769 -2.937 8.767", "N 4.322 -1.468 9.648", "Ta 5.769 -4.404 11.335", "N 4.327 -2.936 12.183", "Ta 5.769 -5.872 13.892", "N 4.327 -4.404 14.727", "Ta 5.769 -7.339 16.487", "N 4.327 -5.871 17.086", "Ta 10.128 -1.468 6.416", "N 8.650 -0.010 5.961", "Ta 8.654 -2.937 8.767", "N 7.211 -1.468 9.644", "Ta 8.654 -4.404 11.335", "N 7.211 -2.936 12.183", "Ta 8.654 -5.872 13.892", "N 7.211 -4.404 14.724", "Ta 8.654 -7.339 16.487", "N 7.211 -5.871 17.086", "Mo 1.442 -1.468 6.471"]}}, "clean_slab_r2SCAN": {"work_function_eV": {"upper_face": 5.45, "lower_face": 3.86}, "largest_move_from_the_crystal's_sites_ang": 1.84}, "rigid_opening_with_guests_r2SCAN": {"columns": ["opening_ang", "energy_J_per_m2", "traction_GPa", "largest_moment_muB"], "rows": ["0 | 0.0 | 0.22 | –", "0.25 | 0.685 | 46.9 | –", "0.45 | 1.764 | 58.2 | –", "0.65 | 2.902 | 53.6 | 0.55", "0.9 | 4.111 | 43.7 | 0.77", "1.4 | 5.573 | 14.9 | 0.63", "2.2 | 6.0 | 2.52 | 0.88", "apart | 6.254 | – | 0.76"]}, "rigid_opening_clean_r2SCAN": {"columns": ["opening_ang", "energy_J_per_m2", "traction_GPa", "largest_moment_muB"], "rows": ["0 | 0.0 | 0.01 | –", "0.25 | 0.727 | 50.0 | –", "0.45 | 1.879 | 62.3 | –", "0.51 | 2.256 | 62.9 | –", "0.65 | 3.128 | 60.9 | –", "0.9 | 4.535 | 50.7 | –", "1.4 | 6.119 | 12.6 | 0.72", "2.2 | 6.695 | 3.99 | 0.78", "apart | 6.938 | – | 0.2"]}, "notes_on_the_results": {"doubts": ["From either of two starts, a single point for PBEsol's value kept under half the moments of the state that it repeats, so it may be another magnetic state's.", "From either of two starts, a single point for RPBE's value kept under half the moments of the state that it repeats, so it may be another magnetic state's.", "r²SCAN gave the host's atoms at the faces moments of up to 0.37 μB, though the crystal isn't a magnet. It tends to overstate metals' magnetism.", "Even in the plane's own cell, the clean faces are a reconstruction that the search found, and which may need heat to form. Relaxed as they were cut, their work without spin is 1.98 J/m², or 48%, higher.", "In r²SCAN, with or without rVV10, the rigid cut's Ta face has several magnetic orders, and the cuts with and without the guest needn't be in the same one, so those two changes in the rigid work aren't given."]}, "run_times": ["r²SCAN relaxation of the crystal, in VASP (2 atoms): 229 s on 16 vCPUs (AMD EPYC).", "a search of cuts and their faces on the learned potential PET-MAD (10 atoms): 109 s on 16 vCPUs (AMD EPYC).", "r²SCAN relaxation of a slab, in VASP, 2 runs (10 atoms): 263 to 290 s each on 16 vCPUs (AMD EPYC).", "r²SCAN trial of moments, in VASP (10 atoms): 219 s on 16 vCPUs (AMD EPYC).", "r²SCAN relaxation of a slab, from a shake, in VASP (10 atoms): 478 s on 16 vCPUs (AMD EPYC).", "a search of faces in a wider cell on the learned potential PET-MAD (40 atoms): 562 s on 16 vCPUs (AMD EPYC).", "r²SCAN relaxation of a slab, in VASP, 2 runs (40 atoms): 622 to 2,731 s each on 32 vCPUs (AMD EPYC).", "r²SCAN trial of moments, in VASP, 4 runs (40 atoms): 505 to 1,871 s each on 32 vCPUs (AMD EPYC, Intel Xeon).", "r²SCAN relaxation of a slab, from a shake, in VASP (40 atoms): 2,639 s on 32 vCPUs (AMD EPYC).", "a search of a guest's sites on the learned potential PET-MAD (40 atoms): 53 s on 16 vCPUs (Intel Xeon).", "r²SCAN single point of the closed cell, in VASP, 3 runs (40 atoms): 424 to 1,053 s each on 32 vCPUs (AMD EPYC, Intel Xeon).", "r²SCAN single point of a slab, in VASP, 4 runs (40 atoms): 1,896 to 19,407 s each on 32 vCPUs (AMD EPYC).", "r²SCAN single point of a partly opened cut, in VASP, 13 runs (40 atoms): 869 to 11,993 s each on 32 vCPUs (AMD EPYC, Intel Xeon).", "PBEsol relaxation of the crystal, in VASP (2 atoms): 56 s on 16 vCPUs (AMD EPYC).", "PBEsol single point of the closed cell, in VASP, 2 runs (40 atoms): 699 to 773 s each on 32 vCPUs (AMD EPYC).", "PBEsol single point of a slab, in VASP, 6 runs (40 atoms): 795 to 4,202 s each on 32 vCPUs (AMD EPYC, Intel Xeon).", "PBEsol single point of a partly opened cut, in VASP, 2 runs (40 atoms): 760 to 984 s each on 32 vCPUs (AMD EPYC, Intel Xeon).", "RPBE relaxation of the crystal, in VASP (2 atoms): 53 s on 16 vCPUs (AMD EPYC).", "RPBE single point of the closed cell, in VASP, 2 runs (40 atoms): 615 to 761 s each on 32 vCPUs (AMD EPYC).", "RPBE single point of a slab, in VASP, 6 runs (40 atoms): 1,041 to 4,256 s each on 32 vCPUs (AMD EPYC, Intel Xeon).", "RPBE single point of a partly opened cut, in VASP, 2 runs (40 atoms): 906 to 1,217 s each on 32 vCPUs (AMD EPYC, Intel Xeon).", "r²SCAN+rVV10 single point of the closed cell, in VASP, 2 runs (40 atoms): 1,339 to 1,363 s each on 32 vCPUs (AMD EPYC).", "r²SCAN+rVV10 single point of a slab, in VASP, 4 runs (40 atoms): 2,164 to 23,386 s each on 32 vCPUs (AMD EPYC, Intel Xeon).", "r²SCAN+rVV10 single point of a partly opened cut, in VASP, 2 runs (40 atoms): 877 to 1,014 s each on 32 vCPUs (AMD EPYC, Intel Xeon).", "r²SCAN relaxation of the crystal with its guest, in VASP, 2 runs (40 atoms): 747 to 1,091 s each on 32 vCPUs (AMD EPYC)."]}